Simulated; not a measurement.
{"film": "amorphous In–Ga oxide (In:Ga = 2:1)", "defect": "one H in an oxygen vacancy", "series": "Single H atoms in oxygen vacancies in amorphous In–Ga oxide (In:Ga = 2:1), from site to site", "method": "Plane-wave PAW DFT in our DFT code, at the one k-point (¼, ¼, ¼) and at the film's own fixed lattice. r²SCAN found the structures, with the middle of a smooth cutoff at 330 eV in the searches and then at 540 eV. HSE06, DD-PBE0 and HISS are single points at those structures, at 510 eV. DD-PBE0 has 1/ε∞ = 0.259 of exact exchange, by the film's calculated ε∞, and HISS is a double range-separated hybrid. An even number of electrons was relaxed without spin, and then tested for a lower magnetic state in r²SCAN, but in the hybrids only at saddles with a narrow gap. \"HSE06, relaxed\" is no single point, but has each structure converged again in HSE06. At each charge DFT relaxed starting structures about the site, and for a full shell that stayed there a learned potential proposed more. The lowest form at the site was taken, which needn't be the lowest in the cell. Where hops were searched, it then settled, step by step, into any lower minimum that it reaches with its electrons kept, either over less than 0.2 eV or, if that minimum is no hop away, by a way no higher than its lowest hop. Values are for the settled form unless they say otherwise. Only forms with the H on metal were searched, and a hydroxyl beside trapped electrons may lie lower. Further electrons count as the defect's if a metal within 4.2 Å of the H has a good share of them, so their trap may be a new bond beside it. Some starts at −1 moved metals or an O by 1 to 3 Å to make room for one, and how fast such a form arises is unknown. The learned potential followed up only the first round of those starts, and only where that gave a new or lower form. A hop moves an O or H by over 1.5 Å to another site, or changes what an H is bonded to. It keeps any trapped electrons at every minimum and saddle on its way, and in r²SCAN has a barrier back of at least 0.15 eV. Its barrier is r²SCAN's highest saddle over the start, with no zero-point energy or correction for images. Where it has several, those within 0.1 eV of that one were tested too, and some lower ones, as where its prefactor is large. Its rate adds the waiting time over any of them that lengthens the wait by a quarter or more in some method. An untested one may still be the slowest. A rate is along that one way, and counts no time in any minimum but the start. A hop's end may fall further. A single hop may be undone, so these aren't the activation energies of diffusion. Climbing-image nudged elastic bands (NEBs) ran towards the likeliest neighbouring minima. A saddle was sought at each hump, and any that converged was relaxed down both sides, until saddles, or NEBs with no hump, joined the two ends, or a few rounds had run. The lowest hops found are given, with each sort of end in turn. Rates are from harmonic transition-state theory with quantum modes and no thermal expansion, times Skodje and Truhlar's tunnelling factor for a parabolic barrier. A prefactor is one saddle's rate divided by exp(−barrier/kT), so it includes the zero-point energy, which the barrier leaves out. Every method's rate has r²SCAN's prefactor, in which any other mode within 15 cm⁻¹ of zero counts as 15. The modes are the whole cell's, at the lower cutoff. Structures and charges are r²SCAN's. In, Ga and Zn count as bonded to O within 2.65, 2.35 and 2.5 Å, and to H within 2.45, 2.2 and 2.25. A bond to O is broken or made if it passes that by 0.15 Å on both sides. Coordinates are in Å from the O, the vacant site, the H or the middle of two H.", "film's_making": "The film is modelled by 8 cubic, periodic and stoichiometric cells of 180 atoms, with no surface and no hydrogen of their own. A learned potential cooled each from a melt, at 10 K/ps from 1,900 to 700 K, at no pressure. r²SCAN relaxed the cells to zero pressure, though a cube keeps a shear stress of about 1 GPa, and aged them: it put a vacancy (neutral, and +2) or a proton at each O, or a hydride beside each metal atom, relaxed, undid that and relaxed again, and kept any form that was over 0.04 eV lower with no O–O or metal–metal bond. A wider search can still find lower ones. A sputtered or ALD film isn't made so, and its structure may differ.", "known_errors": "At 34 sites r²SCAN's search was repeated with twice the effort and another seed. Of their 50 lowest barriers, 37 stayed within 0.05 eV. The rest moved by a median of 24%, and three several-fold, mostly as the defect began in another form. At the full cutoff and with opposite finite differences, 12 hops' r²SCAN prefactors moved by 0.08 of a decade (root mean square; 20%), but the harmonic approximation itself wasn't tested. Converged again in cells eight times as large, in r²SCAN at the lower cutoff, 61 barriers moved by 0.10 eV (root mean square; 12% of their mean), and most where the defect rearranges the film widely. Nine more had saddles whose filled level lay over r²SCAN's conduction edge or within 0.3 eV of it, and at least four of those ionised. Even with their electrons kept at the defect, the nine fell by 25% on average (17% in HSE06 at those structures), and two by over 75%. At the same structures, 31 r²SCAN barriers differed in VASP by 0.05 eV (root mean square; 6%). Against the RPA at the same structures, 36 barriers of defects with H were on average 12% lower in r²SCAN, and 7 to 8% in HSE06 and DD-PBE0, while HISS's scattered by 12%. For 24 of bare vacancies, the root mean square difference was 5% in HSE06 and DD-PBE0, 10% in r²SCAN and 14% in HISS.", "lab_check": "We found no measured barrier or rate that is known to be this defect's, so these values are unchecked. Models of films' anneals and transistors' drift that were built on like calculations have missed their tests against measurements.", "cell": {"atoms": "In48 Ga24 O108", "side_Å": 13.19, "film's_density_g/cm³": 6.44}, "site": "cell 4, site 85 (In2Ga2), an O that was chosen at random, apart from its cell's others", "charges": [{"charge": "+1", "start": {"vacant_O_site_in_the_perfect_film": {"its_metals_(and_how_many_O_each_has)": "Ga at 1.92 Å (5 O), Ga at 1.93 Å (5 O), In at 2.12 Å (6 O), In at 2.17 Å (6 O)", "Bader_charge_e": -1.32, "electron's_potential_energy_over_the_mean_at_O_eV": -0.49}, "hydrogen_is": "H on metal", "hydrogen": [{"nearest_O_Å": 2.451, "its_metals": "Ga at 1.75 Å (4 O), In at 2.02 Å (5 O), In at 2.17 Å (5 O)", "Bader_charge_e": -0.5}]}, "search": "36 relaxations at neighbouring places, 25 NEBs and 31 saddles", "ionising": "It can give electrons to the conduction band, as it becomes a hydroxyl. In r²SCAN the lowest such way found has its top 1.14 eV over the start. That is only an upper bound, and has no rate, since the band lies well over its true edge at this k-point. That way is lower than any hop that was found at this charge, so in r²SCAN it would probably ionise first.", "hops": [{"hop": "from H on metal to a hydroxyl", "saddles_on_the_way": 2, "H_moves_Å": [2.35], "film's_change": {"furthest_move": "Ga by 0.64 Å", "move_over_0.5_Å": "1 Ga", "bonds_broken": "1 Ga–O", "bonds_made": "1 In–O and 1 Ga–O"}, "saddle": {"its_unstable_mode_moves_most": "H", "hydrogen": [{"nearest_O_Å": 1.427, "next_O_Å": 2.5, "between_those_O_Å": 3.3, "nearest_O's_metals": "In at 2.11 Å (5 O), In at 2.11 Å (5 O), In at 2.21 Å (6 O)", "its_metals": "Ga at 2.14 Å (4 O), In at 2.15 Å (5 O), In at 2.18 Å (5 O)", "Bader_charge_e": -0.1}], "atoms_within_3.5_Å_of_the_moving_H_xyz": "H 0.00 0.00 0.00; O 0.32 -0.93 1.04; Ga -0.39 -0.90 -1.90; In -0.77 1.79 -0.92; In 2.13 -0.48 0.05; O -2.34 0.85 0.20; O -1.74 -1.70 -0.88; O 1.14 -2.00 -1.22; O -1.27 0.61 -2.66; In 0.13 -0.40 3.07; O 2.46 1.34 1.34; In 0.24 -3.07 0.50; O -0.74 1.50 2.64; Ga -3.28 -0.67 -0.35; O 0.09 3.41 0.36; O 3.11 0.63 -1.44", "imaginary_wavenumber_cm⁻¹": 1379}, "end": {"hydrogen_is": "a hydroxyl", "hydrogen": [{"nearest_O_Å": 0.998, "next_O_Å": 1.79, "between_those_O_Å": 2.78, "nearest_O's_metals": "In at 2.15 Å (5 O), In at 2.22 Å (6 O), In at 2.24 Å (5 O)", "Bader_charge_e": 0.62}], "trapped_electrons": {"of_the_highest_filled_level": "In with 5 O has 13% (and gains 0.41 e), In with 5 O has 13% (and gains 0.41 e), Ga with 4 O has 5% (and gains 0.20 e)", "closest_of_those_metals": "In–Ga at 2.98 Å, against 2.99 in the perfect film"}}, "end_over_the_start_eV": {"r²SCAN": -0.23, "HSE06": -0.14, "DD-PBE0": -0.09, "HISS": 0.28, "HSE06, relaxed": -0.17}, "barrier_eV": {"r²SCAN": 1.17, "HSE06": 1.3, "DD-PBE0": 1.33, "HISS": 1.67, "HSE06, relaxed": 1.28}, "barrier's_range_across_methods": {"eV": 0.5, "percent_of_their_mean": 37}, "repeats": [{"method": "Exact exchange with RPA correlation in our DFT code, on r²SCAN's orbitals, with a screening cutoff of 200 eV and at the same k-point and structures. The program warns of so coarse a mesh, but in one InGaZnO₄ cell a 2×2×2 one moved a level and two barriers by under 0.01 eV (about 1% of a barrier).", "barrier_eV": 1.42}], "zero-point_change_eV": -0.12, "rates": {"100 °C": {"prefactor_THz": 5000.0, "log10_of_the_rate_per_second": {"r²SCAN": -0.1, "HSE06": -1.9, "DD-PBE0": -2.3, "HISS": -6.8, "HSE06, relaxed": -1.6}, "range_in_decades": 6.7, "H's_rate_over_D's": 5.4}, "250 °C": {"prefactor_THz": 1000.0, "log10_of_the_rate_per_second": {"r²SCAN": 3.7, "HSE06": 2.4, "DD-PBE0": 2.2, "HISS": -1.0, "HSE06, relaxed": 2.7}, "range_in_decades": 4.8, "H's_rate_over_D's": 2.4}, "400 °C": {"prefactor_THz": 580.0, "log10_of_the_rate_per_second": {"r²SCAN": 6.0, "HSE06": 5.0, "DD-PBE0": 4.8, "HISS": 2.3, "HSE06, relaxed": 5.2}, "range_in_decades": 3.7, "H's_rate_over_D's": 1.9}}, "notes": ["At the end, in r²SCAN, the highest filled level lies over the conduction edge or within 0.3 eV of it, so in a larger cell the band may take its electrons."]}, {"hop": "from H on metal to a hydroxyl", "saddles_on_the_way": 2, "H_moves_Å": [2.35], "film's_change": {"furthest_move": "Ga by 0.63 Å", "move_over_0.5_Å": "1 Ga and 1 O", "bonds_broken": "1 Ga–O", "bonds_made": "1 In–O and 1 Ga–O"}, "saddle": {"its_unstable_mode_moves_most": "H", "hydrogen": [{"nearest_O_Å": 1.536, "its_metals": "In at 1.98 Å (5 O), Ga at 2.13 Å (4 O)", "Bader_charge_e": -0.07}], "atoms_within_3.5_Å_of_the_moving_H_xyz": "H 0.00 0.00 0.00; O -1.44 0.42 0.32; In -0.14 1.71 -0.99; O 0.89 -1.34 1.29; Ga 0.19 -1.11 -1.81; O -1.19 -1.97 -0.87; In 2.51 -0.65 0.20; O -0.69 0.41 -2.60; Ga -2.67 -0.93 -0.28; O 1.68 -2.23 -1.11; O -0.17 1.24 2.80; In -2.09 0.36 2.30; O 0.68 3.19 0.44; In 0.69 -0.70 3.23", "imaginary_wavenumber_cm⁻¹": 1387}, "end": {"hydrogen_is": "a hydroxyl", "hydrogen": [{"nearest_O_Å": 1.01, "next_O_Å": 1.67, "between_those_O_Å": 2.68, "nearest_O's_metals": "Ga at 1.98 Å (5 O), In at 2.15 Å (5 O), In at 2.39 Å (5 O)", "Bader_charge_e": 0.62}], "trapped_electrons": {"of_the_highest_filled_level": "In with 5 O has 16% (and gains 0.54 e), In with 5 O has 10% (and gains 0.31 e), Ga with 4 O has 4% (and gains 0.17 e)", "closest_of_those_metals": "In–Ga at 3.00 Å, against 2.99 in the perfect film"}}, "end_over_the_start_eV": {"r²SCAN": -0.21, "HSE06": -0.14, "DD-PBE0": -0.09, "HISS": 0.27, "HSE06, relaxed": -0.19}, "barrier_eV": {"r²SCAN": 1.55, "HSE06": 1.66, "DD-PBE0": 1.69, "HISS": 2.01, "HSE06, relaxed": 1.63}, "barrier's_range_across_methods": {"eV": 0.46, "percent_of_their_mean": 27}, "zero-point_change_eV": -0.12, "rates": {"100 °C": {"prefactor_THz": 10000.0, "log10_of_the_rate_per_second": {"r²SCAN": -4.9, "HSE06": -6.4, "DD-PBE0": -6.8, "HISS": -11.1, "HSE06, relaxed": -6.1}, "range_in_decades": 6.2, "H's_rate_over_D's": 5.7}, "250 °C": {"prefactor_THz": 2000.0, "log10_of_the_rate_per_second": {"r²SCAN": 0.4, "HSE06": -0.7, "DD-PBE0": -1.0, "HISS": -4.0, "HSE06, relaxed": -0.4}, "range_in_decades": 4.4, "H's_rate_over_D's": 2.5}, "400 °C": {"prefactor_THz": 1200.0, "log10_of_the_rate_per_second": {"r²SCAN": 3.5, "HSE06": 2.7, "DD-PBE0": 2.4, "HISS": 0.0, "HSE06, relaxed": 2.8}, "range_in_decades": 3.4, "H's_rate_over_D's": 1.9}}, "notes": ["At the end, in r²SCAN, the highest filled level lies over the conduction edge or within 0.3 eV of it, so in a larger cell the band may take its electrons.", "Its prefactor is unusually large, as the modes are much softer at the saddle. The harmonic rate may be too high, or another of its saddles may limit it."]}, {"hop": "H moves among the metals", "saddles_on_the_way": 3, "H_moves_Å": [3.29], "film's_change": {"furthest_move": "O by 2.31 Å", "move_over_0.5_Å": "7 O, 1 In and 2 Ga", "bonds_broken": "4 In–O and 4 Ga–O", "bonds_made": "5 In–O and 2 Ga–O"}, "saddle": {"its_unstable_mode_moves_most": "H", "hydrogen": [{"nearest_O_Å": 2.162, "its_metals": "In at 1.68 Å (4 O), In at 2.01 Å (6 O)", "Bader_charge_e": -0.36}], "atoms_within_3.5_Å_of_the_moving_H_xyz": "H 0.00 0.00 0.00; In -1.05 -0.45 -1.23; In 0.96 0.45 1.71; O 0.69 2.04 0.13; O -0.85 -0.81 2.12; O 2.37 -0.94 0.80; O 0.36 -1.78 -2.03; Ga 1.52 1.89 -1.49; In -1.52 2.48 0.06; O -2.43 -1.61 -0.31; O 0.60 0.85 -2.76; In 1.90 -2.76 -0.39; O -0.35 1.91 2.76; Ga 1.79 -0.67 -2.78; O 0.20 -3.40 0.56; O -2.38 0.38 -2.47; O -2.84 1.54 1.25", "imaginary_wavenumber_cm⁻¹": 164}, "end": {"hydrogen_is": "H on metal", "hydrogen": [{"nearest_O_Å": 2.286, "its_metals": "In at 1.72 Å (4 O), In at 1.92 Å (6 O)", "Bader_charge_e": -0.39}]}, "end_over_the_start_eV": {"r²SCAN": 1.71, "HSE06": 1.64, "DD-PBE0": 1.62, "HISS": 1.52}, "barrier_eV": {"r²SCAN": 1.99, "HSE06": 1.93, "DD-PBE0": 1.91, "HISS": 1.82}, "barrier's_range_across_methods": {"eV": 0.17, "percent_of_their_mean": 9}, "zero-point_change_eV": 0.03, "rates": {"100 °C": {"prefactor_THz": 12.0, "log10_of_the_rate_per_second": {"r²SCAN": -13.8, "HSE06": -13.0, "DD-PBE0": -12.8, "HISS": -11.5}, "range_in_decades": 2.3, "H's_rate_over_D's": 1.1}, "250 °C": {"prefactor_THz": 17.0, "log10_of_the_rate_per_second": {"r²SCAN": -5.9, "HSE06": -5.3, "DD-PBE0": -5.2, "HISS": -4.3}, "range_in_decades": 1.6, "H's_rate_over_D's": 1.1}, "400 °C": {"prefactor_THz": 21.0, "log10_of_the_rate_per_second": {"r²SCAN": -1.5, "HSE06": -1.1, "DD-PBE0": -1.0, "HISS": -0.3}, "range_in_decades": 1.3, "H's_rate_over_D's": 1.1}}, "notes": ["At the saddle, relaxing in HSE06 led to another structure, with a move of 0.6 Å, so that has no value.", "At the end, relaxing in HSE06 led to another structure, with a move of 0.5 Å, so that has no value."]}]}], "note_on_the_runs": "A run of rough relaxations has up to four, with the time of all and the steps of the longest.", "run_times": ["rough r²SCAN relaxations of a search, in our DFT code, 9 runs (180 atoms): 378 to 773 s each on 8 vCPUs (AMD EPYC).", "rough r²SCAN bands, with their saddles and descents, in our DFT code, 25 runs (180 atoms): 167 to 2,623 s each on 8 vCPUs (AMD EPYC, Intel Xeon).", "r²SCAN saddle search and single point, in our DFT code, 4 runs (180 atoms): 235 to 361 s each on 8 vCPUs (AMD EPYC).", "single points in HSE06, DD-PBE0, HISS, with the search for lower states, in our DFT code, 6 runs (180 atoms): 39 to 108 s each on one H200.", "HSE06 saddle search and single point, in our DFT code, 3 runs (180 atoms): 34 to 76 s each on one H200.", "r²SCAN relaxation and single point, in our DFT code, 3 runs (180 atoms): 172 to 291 s each on 8 vCPUs (AMD EPYC).", "HSE06 relaxation and single point, in our DFT code, 3 runs (180 atoms): 23 to 24 s each on one H200.", "the whole cell's rough r²SCAN force constants, by finite differences, in our DFT code, 4 runs (180 atoms): 194 to 201 s each on one H200.", "single point with r²SCAN, then the RPA, in our DFT code, 2 runs (180 atoms): 100 to 108 s each on one H200."]}